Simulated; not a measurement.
{"formula": "YSbAt6", "space_group": "C2", "property": "Bader charges", "method": {"name": "r²SCAN+rVV10, with Bader's analysis of the density", "program": "our DFT code", "known_error": "In our tests on over 100 crystals, our DFT code's and VASP's mean charges of an element differed by 0.01 e in the median, and by about 0.3 e at most, in perchlorates, where our DFT code's match a calculation with all the electrons."}, "notes": ["A Bader charge is not an oxidation state: in a salt it's usually smaller, and in an alloy it also counts how the atoms share the space.", "Our own script averages the atoms' charges, and gives any maximum of the density on a bond between two like atoms of a non-metal or metalloid to those atoms.", "The values leave out spin–orbit coupling.", "The remaining notes are on the crystal's structure and ground state.", "Nearly all the compounds of At from which the hull is built are copies of like elements' compounds, so a missing competing phase is likelier than usual.", "Spin–orbit coupling, left out unless a result names it, is strong in At. In our r²SCAN tests it raised four astatides' formation energies by 0.2 eV per At atom, lowered KAtF₄'s by as much, and narrowed the astatides' gaps by up to 0.9 eV.", "The gap in r²SCAN+rVV10 is typically 20 to 30% too narrow, by our tests.", "With spin–orbit coupling a gap in r²SCAN+rVV10 is usually too narrow, so it needn't be nearer the real one than the gap without."], "values": {"mean_charges_e": {"Y": 1.89, "Sb": 0.83, "At": -0.45}, "mean_basin_volumes_Å3": {"Y": 16.7, "Sb": 24.9, "At": 52.7}}, "structure": {"cell": {"a": 7.635, "b": 13.217, "c": 7.545, "beta": 109.52}, "sites": [["Y", "2a", 0, 0, 0], ["Sb", "2a", 0, 0.334, 0], ["At", "4c", 0.253, 0.6663, 0.7408], ["At", "4c", 0.2483, 0.3345, 0.7458], ["At", "4c", 0.2512, 0.4988, 0.2548]], "relaxed_in": "r²SCAN+rVV10", "starting_structure": "a guess, made by putting other elements into another crystal's structure, with its cell estimated from like compounds, by learned potentials and a fit to DFT's volumes"}, "ground_state": {"method": "r²SCAN+rVV10", "program": "our DFT code", "energy_above_hull_meV_per_atom": 6, "magnetic_order": "none"}, "run_times": {"this_property": ["Our DFT code, r²SCAN+rVV10 single point with Bader charges (8 atoms, 5×5×5 k-mesh): 3.4 min on 4 vCPUs (Intel Xeon)."]}}